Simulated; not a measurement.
{"formula": "Mg3Pt2Sn2", "space_group": "P6_3/mmc", "property": "Bader charges", "method": {"name": "r²SCAN, with Bader's analysis of the density", "program": "our DFT code", "known_error": "In our tests on over 100 crystals, our DFT code's and VASP's mean charges of an element differed by 0.01 e in the median, and by about 0.3 e at most, in perchlorates, where our DFT code's match a calculation with all the electrons."}, "notes": ["Sites are numbered by element in the order of the structure's list, and are given only where an element's atoms differ by 0.05 e or more.", "A Bader charge is not an oxidation state: in a salt it's usually smaller, and in an alloy it also counts how the atoms share the space.", "Our own script averages the atoms' charges, and gives any maximum of the density on a bond between two like atoms of a non-metal or metalloid to those atoms.", "Electrons between the atoms, as in an electride, count as an atom's unless the density has a maximum there.", "The values leave out spin–orbit coupling."], "structure": {"cell": {"a": 4.474, "c": 16.206}, "sites": [["Mg", "2c", "1/3", "2/3", 0.25], ["Mg", "4e", 0, 0, 0.1627], ["Pt", "2a", 0, 0, 0], ["Pt", "2d", "1/3", "2/3", 0.75], ["Sn", "4f", "1/3", "2/3", 0.5685]], "relaxed_in": "r²SCAN", "starting_structure": "a guess, made by putting other elements into another crystal's structure, and relaxing or resizing it with learned potentials"}, "values": {"mean_charges_e": {"Mg": 1.54, "Pt": -2.59, "Sn": 0.28}, "charges_of_unlike_sites_e": {"Mg1": 1.49, "Mg2": 1.56, "Pt1": -1.66, "Pt2": -3.52}, "mean_basin_volumes_Å3": {"Mg": 6.5, "Pt": 35.5, "Sn": 24.9}}, "ground_state": {"method": "r²SCAN", "program": "our DFT code", "energy_above_hull_meV_per_atom": 68, "magnetic_order": "none"}, "run_times": {"this_property": ["Our DFT code, r²SCAN single point with Bader charges (14 atoms, 363 k-points): 32 s on 4 vCPUs (Intel Xeon)."]}}